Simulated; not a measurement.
{"interface": "coincidence interface of Si-terminated CoSi2(111) with bcc Ta(110)", "series": ["Clean interfaces of Si-terminated CoSi2(111) with liners and caps", "Clean interfaces of conductors with bcc Ta(110)"], "method": "Plane-wave PAW r²SCAN in our DFT code, at 0 K, with a smooth cutoff centred on 510 eV. The cell is a superlattice of 184 atoms and 122 Å², with no vacuum. The wire, CoSi2, has its own lattice, and its partner is strained to fit. The atoms and the period were relaxed with 3×2 k-points in the plane and 0.25 eV of Gaussian smearing. The works are from single points with 4×3 k-points and 0.2 eV, extrapolated to no smearing, each with a search for lower electronic states, magnetic ones included. The superlattice's k-points are staggered along z on purpose, for which our DFT code can warn of an asymmetric mesh. A parted cell has 13 Å of vacuum and a dipole correction, and was shaken and relaxed, with the atoms at the superlattice's second interface held. No reconstruction of a bare face was searched for. r²SCAN+rVV10, PBEsol and RPBE are single points on those structures, scaled to their own volumes of CoSi2.", "search": "The learned potentials PET-MAD-XS and PET-MAD proposed forms of a slab, in three independent searches. They made 90 relaxations and 160 short anneals, over translations of one crystal and over the number of CoSi2 formula units at the interface. DFT's low forms then had 4 anneals of 20 ps on another learned potential. The orientation and the partner's termination were chosen, and not searched. The interface was kept sharp, so mixing and reaction weren't tried. The wire's termination was chosen too, and it kept its formula, though a real interface may be richer in one of its elements. r²SCAN relaxed 7 of the forms. The lowest (on the finer mesh, where several were close), or a more symmetric one within 0.03 eV of it, was closed into the superlattice, whose second interface is as cut. That was relaxed again when shaken. Nothing there was over 0.05 eV lower.", "known_errors": "On the same structures of nine interfaces with small repeats and no magnetic metal, two of them with compound wires, VASP's r²SCAN (with rVV10 for one), on other k-points, gave works of separation within 0.05 J/m², and within 1.4%, of our DFT code's. In 12 interfaces with elemental wires that were drawn at random, and in five on SiO2, further anneals of twice the length, from another seed, found no form over 0.05 eV lower. No conductor's thickness was tested. A real liner is often amorphous, off its formula, oxidised or mixed with the wire, and a small cell has no widely spaced misfit dislocations.", "lab_check": "This sort missed its lab check, of works of adhesion. Differences between pairs were off by 1.35 J/m², or 143% of their measured size. Ours was the weakest of the one to three interfaces that we calculated for a pair. Those are at 0 K, and their bare faces can be far more reactive than real ones, while most measurements were made hot.", "works": {"about": "The work of adhesion parts the two materials, and leaves a perfect face of CoSi2. It's also the work of separation. The last work parts the wire itself, and leaves its 30 nearest atoms in the cell on the partner, in the nearest minimum.", "work_of_adhesion_J_m2": {"r²SCAN": 3.91, "r²SCAN+rVV10": 4.45, "PBEsol": 3.98, "RPBE": 3.29}, "work_of_parting_within_the_wire_J_m2": {"r²SCAN": 3.05, "r²SCAN+rVV10": 3.54, "PBEsol": 3.15, "RPBE": 2.37}, "weaker_cut_by_the_works_of_separation_and_of_parting": {"within the wire": ["r²SCAN", "r²SCAN+rVV10", "PBEsol", "RPBE"]}}, "r²SCAN": {"surface_cells_of_wire_and_partner": [5, 8], "angle_between_their_shortest_lattice_vectors_deg": 24.7, "wire_strain_percent": 0, "partner_principal_strains_percent": [0.5, -1.5], "wire_thickness_A": 12.5, "partner_thickness_A": 9.2, "wire_atoms_in_a_full_layer": 30, "wire_atoms_added_at_the_interface": 0, "wires_outer_layers": [{"atoms": 30, "spacing_from_the_partners_first_layer_A": 2.74}], "pairs_across_the_interface": {"Co-Ta": {"shortest_A": 2.75, "within_3.55_A": {"pairs_per_nm2": 21.3, "mean_A": 3.1}}, "Si-Ta": {"shortest_A": 2.46, "within_3.37_A": {"pairs_per_nm2": 26.2, "mean_A": 2.78}}}, "a_layer_of_the_wire": "It has 3 planes, over which its values are means. The outermost plane is 2.08 Å from the partner's first layer.", "layers": {"the wire's first layer": {"Co": {"atoms": 10, "bader_charge_e": -1.04, "range_of_heights_A": 0.78}, "Si": {"atoms": 20, "bader_charge_e": 0.24, "range_of_heights_A": 1.58}}, "the partner's first layer": {"Ta": {"atoms": 16, "bader_charge_e": 0.29, "range_of_heights_A": 0.19}}, "the wire's middle": {"Co": {"atoms": 16, "bader_charge_e": -1.15}, "Si": {"atoms": 20, "bader_charge_e": 0.54}}, "the partner's middle": {"Ta": {"atoms": 32, "bader_charge_e": 0.05}}}, "work_functions_of_the_bare_faces_eV": {"wire": 5.23, "partner, as strained": 4.86}, "with_more_or_fewer_of_the_wires_atoms": {"about": "These are on the relaxations' mesh, with atoms taken from or given to bulk CoSi2. The search's slabs have only about 8 Å of the wire, with a free face, and could slide and rebuild.", "lowest_slab_found_by_atoms_added_eV": {"-3": 2.22, "0": 0.0, "+3": 1.94, "+6": 2.75}}}, "structure": {"about": "The superlattice's repeat, relaxed in r²SCAN, in Å. The interface is at z = 10.83, with the wire below it, and x is the wire's [-101].", "cell": [[5.638, 3.255, 0.0], [-7.517, 6.51, 0.0], [-0.964, 0.366, 21.66]], "atoms": ["Co -2.946 2.975 0.444", "Si -1.039 1.840 0.644", "Si 2.508 1.881 0.677", "Si -1.255 8.372 0.696", "Si 0.606 5.121 0.800", "Si -3.062 5.220 0.833", "Si 4.330 3.017 2.171", "Si 0.606 3.023 2.183", "Si -5.047 6.252 2.225", "Si -1.298 6.283 2.233", "Si -3.311 3.079 2.572", "Co -1.339 1.996 2.866", "Co 2.448 1.935 2.947", "Co -1.329 8.446 2.960", "Co 0.494 5.160 3.070", "Co -3.185 5.248 3.122", "Si 0.546 0.853 3.708", "Si 2.450 4.091 3.762", "Si -3.194 7.405 3.825", "Si 0.511 7.401 3.860", "Si -1.338 4.123 3.902", "Si -1.323 1.951 5.215", "Si 2.466 1.928 5.257", "Si -1.347 8.435 5.292", "Si 0.527 5.238 5.355", "Si -3.207 5.221 5.409", "Co 0.524 0.826 5.995", "Co 2.483 4.169 6.047", "Co -3.212 7.393 6.157", "Co 0.529 7.395 6.171", "Co -1.323 4.079 6.251", "Si 0.649 2.995 6.545", "Si 4.275 3.047 6.884", "Si -5.131 6.332 6.892", "Si -3.267 3.052 6.934", "Si -1.354 6.312 6.947", "Si 0.401 0.854 8.284", "Si 2.371 4.208 8.318", "Si -3.286 7.468 8.421", "Si 0.469 7.448 8.440", "Si -1.622 4.235 8.473", "Co 0.285 3.100 8.673", "Co -5.220 6.478 9.260", "Co -1.370 6.332 9.344", "Co 4.146 3.074 9.390", "Co -3.382 3.117 9.449", "Si 2.009 2.209 9.679", "Si 0.464 4.992 9.710", "Si -1.360 8.504 9.839", "Si -1.290 2.092 9.858", "Si -3.363 5.424 9.864", "Ta 0.296 3.073 11.787", "Ta 2.937 4.611 11.819", "Ta -7.597 6.756 11.825", "Ta -2.339 4.176 11.846", "Ta -2.175 7.058 11.874", "Ta -5.017 5.463 11.874", "Ta -4.702 8.253 11.958", "Ta 0.401 5.939 11.978", "Ta -1.220 2.209 14.191", "Ta 1.598 3.836 14.214", "Ta -6.165 7.487 14.218", "Ta -3.329 9.138 14.230", "Ta -1.001 5.048 14.237", "Ta -0.758 7.893 14.241", "Ta -3.580 6.266 14.248", "Ta -3.788 3.427 14.256", "Ta 0.163 3.014 16.522", "Ta -7.562 6.685 16.530", "Ta -4.746 8.313 16.536", "Ta 3.014 4.648 16.540", "Ta -2.176 7.068 16.548", "Ta -4.977 5.464 16.559", "Ta 0.415 5.860 16.563", "Ta -2.405 4.232 16.586", "Ta 1.612 3.757 18.799", "Ta -0.802 7.953 18.819", "Ta -3.330 9.148 18.903", "Ta -6.125 7.488 18.903", "Ta -1.287 2.265 18.931", "Ta -3.546 6.195 18.952", "Ta -0.924 5.085 18.959", "Ta -3.922 3.368 18.991", "Si -0.262 1.017 20.914", "Si -2.334 4.349 20.919", "Si -4.145 7.702 20.938", "Si 1.549 4.704 21.067", "Si 0.003 7.487 21.098", "Co -0.243 3.324 21.329", "Co -2.133 6.622 21.387", "Co 3.383 3.364 21.434", "Co -5.922 6.473 21.517"]}, "run_times": ["search for the interface's forms with the learned potentials PET-MAD-XS and PET-MAD, 3 runs (154 atoms): 897 to 2,867 s each on 16 vCPUs (AMD EPYC).", "r²SCAN relaxation of a bulk crystal, in our DFT code, 2 runs (2 to 12 atoms): 12 to 14 s each on 8 vCPUs (AMD EPYC).", "r²SCAN relaxation, in our DFT code, 4 runs (151 to 157 atoms): 409 to 611 s each on 16 vCPUs (AMD EPYC).", "r²SCAN relaxation, in our DFT code, 7 runs (154 to 184 atoms): 13 to 24 s each on one H200.", "anneals by molecular dynamics, and relaxations with a learned potential, and not DFT (154 atoms): 445 s on one shared H100.", "r²SCAN single point, in our DFT code, 5 runs (154 to 184 atoms): 14 to 95 s each on one H200.", "search for the second interface's translation with the learned potential PET-MAD (184 atoms): 179 s on 8 vCPUs (AMD EPYC).", "r²SCAN+rVV10 relaxation of a bulk crystal, in our DFT code (12 atoms): 20 s on 8 vCPUs (AMD EPYC).", "r²SCAN+rVV10 single point, in our DFT code, 2 runs (184 atoms): 56 to 88 s each on one H200.", "PBEsol relaxation of a bulk crystal, in our DFT code (12 atoms): 17 s on 8 vCPUs (AMD EPYC).", "PBEsol single point, in our DFT code, 2 runs (184 atoms): 40 to 48 s each on one H200.", "RPBE relaxation of a bulk crystal, in our DFT code (12 atoms): 17 s on 8 vCPUs (AMD EPYC).", "RPBE single point, in our DFT code, 2 runs (184 atoms): 37 to 48 s each on one H200.", "r²SCAN relaxation, in our DFT code (184 atoms): 23 s on one H100.", "r²SCAN+rVV10 single point, in our DFT code (184 atoms): 94 s on one H100.", "PBEsol single point, in our DFT code (184 atoms): 48 s on one H100.", "RPBE single point, in our DFT code (184 atoms): 56 s on one H100."]}